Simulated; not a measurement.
{"material": "R3c LiTaO₃(11-20) on R3c ZnSnO₃(11-20)", "family": "junctions of semiconductors and insulators", "design": {"substrate": "ZnSnO3", "film": "LiTaO3", "fit": 1}, "method": "One abrupt interface between two stoichiometric slabs in vacuum, at 0 K, with the film strained to the substrate. Indices are on the axes of each space group's standard setting. Each crystal was relaxed beforehand in r²SCAN+rVV10 in VASP. The learned potential PET-MAD ranked its faces and endings, and with D3 chose the arrangement, and but for magnetic metals and some other magnets set the film's thinning and inner displacements and each slab's far face, which DFT holds as they are. r²SCAN+rVV10 in our DFT code (PAW, 480 eV, dipole correction) relaxed up to 6 Å on each side of the interface, and the same atoms of each slab alone, for up to three pairs of endings. The values are those of the pair with the highest work of separation less the cost of its two cuts, which is the potential's less what the bare slabs gain in DFT. Band edges are those of the unstrained bulk crystals in HSE06, plus any spin–orbit shift from r²SCAN in VASP, lined up by the atoms' potentials in each slab's middle, and followed to the interface along any field there.", "check_against_measurements": {"summary": "The valence offsets were compared with published measurements on 103 pairs, whatever face was measured, and the conduction offsets on 40, many of them derived from measured gaps. They were 0.91 and 0.93 eV off (root mean square). Half of the valence offsets were within 0.38 eV, but 19 missed by over 1 eV, and the worst by 3.9 eV. Sorted afterwards, those with a face that is said to be made neutral by a partly filled plane, or with a warning of a field, did no better than predicting no change, and those with a gap of over 6 eV were about 1.2 eV off. The work and the dipole are unchecked. About a fifth of the library was added after this comparison: most of its magnets, ordered alloys and semimetals, every crystal of over 24 atoms, and those with Pr, Nd or a noble gas.", "properties": {"valence offset": {"bar": "missed, with a mean error in a change of 0.92 eV, against a bar of 0.35 and 1.76 for predicting no change", "least_change_taken_as_resolved": "0.95 eV"}, "conduction offset": {"bar": "missed, with a mean error in a change of 0.70 eV, against a bar of 0.35 and 1.42 for predicting no change", "least_change_taken_as_resolved": "0.95 eV"}}}, "known_limit": "Our DFT code often warns that a k-mesh, which is shifted off Γ, lacks the crystal's symmetry. For 107 bulk crystals with that warning, the HSE06 gaps were within 0.1 eV of VASP's. Its effect on the slabs is untested.", "warnings": ["Nothing tests how far the two crystals would react in time, or whether this interface could be grown. Other faces, endings or oxygen contents can give very different values."], "substrate": {"formula": "ZnSnO3", "space_group": "R3c", "lattice_lengths_A": [5.268, 5.268, 13.991], "face": "(11-20)", "cells_in_the_ending": 1, "outer_planes_before_relaxing": "O₃, Zn₂Sn₂ at 1.0 Å, O₃ at 1.9 Å, O₃ at 2.8 Å", "on_the_relaxed_bare_face": "each element's outermost atom lies at a depth of 0.0 Å for O, 0.9 Å for Zn and 1.1 Å for Sn", "hse06_gap_eV": 3.15, "r2scan_rvv10_gap_without_spin_orbit_coupling_eV": 1.97, "spin_orbit_coupling_included": true, "bare_ionisation_energy_eV": 8.79, "bare_electron_affinity_eV": 5.64}, "film": {"formula": "LiTaO3", "space_group": "R3c", "lattice_lengths_A": [5.113, 5.113, 13.757], "face": "(11-20)", "cells_in_the_ending": 1, "outer_planes_before_relaxing": "O₂, O at 0.3 Å, Li₂Ta₂ at 1.0 Å, O₂ at 1.8 Å", "on_the_relaxed_bare_face": "each element's outermost atom lies at a depth of 0.0 Å for O, 0.7 Å for Li and 1.1 Å for Ta", "note": "The lattice lengths are the unstrained crystal's, and the bare levels the strained film's.", "hse06_gap_eV": 5.24, "r2scan_rvv10_gap_without_spin_orbit_coupling_eV": 4.32, "spin_orbit_coupling_included": true, "bare_ionisation_energy_eV": 8.76, "bare_electron_affinity_eV": 3.51}, "fit": "1 cell of LiTaO₃(11-20) on 1 of ZnSnO₃(11-20), with [1-10-1] along [1-10-1], in 42.6 Å² and 150 atoms; the film is strained by +3.0% and +1.7% in the plane and −1.3% along its normal", "values": {"valence_offset_eV": -0.42, "conduction_offset_eV": 1.68, "work_of_separation_J_per_m2": 3.37, "shortest_distance_across_A": 1.95, "interface_dipole_eV": -0.45, "alignment": "straddling (type I), with the lower conduction edge in ZnSnO₃ and the higher valence edge in ZnSnO₃"}, "standard_errors": {}, "definitions": {"valence_offset_eV": "The film's valence edge less the substrate's.", "conduction_offset_eV": "The film's conduction edge less the substrate's.", "work_of_separation_J_per_m2": "The energy to part the interface into two relaxed slabs, with the film still strained.", "shortest_distance_across_A": "The shortest distance between an atom of the substrate and one of the film.", "interface_dipole_eV": "How far joining raises the film's levels against the substrate's, from where a common vacuum level puts them."}, "search": ["the learned potential PET-MAD, with D3's dispersion, relaxed 32 placings of 2 pairs of endings, and has a work of separation of 3.36 J/m² for this one", "ZnSnO₃ ends, before relaxing and in one cell of its face, in O₃, Zn₂Sn₂ at 1.0 Å, O₃ at 1.9 Å, O₃ at 2.8 Å", "LiTaO₃ ends, before relaxing and in one cell of its face, in O₂, O at 0.3 Å, Li₂Ta₂ at 1.0 Å, O₂ at 1.8 Å"], "other_endings": ["in the same DFT with LiTaO₃ ending in O, O at 0.7 Å, O at 1.0 Å, Li₂Ta₂ at 1.6 Å (the cut goes through a plane of O₃, and leaves it partly filled, with O), which ranks 0.05 J/m² behind: valence offset −0.42 eV, conduction offset +1.68 eV, dipole −0.46 eV and work of separation 3.37 J/m², with a bare ionisation energy of 8.75 eV for LiTaO₃ and Li–O nearest across (its joined cell's furthest atom, of O, moved 2.84 Å; less sure, for a rearranged joined cell and a rearranged bare slab)", "another pair of endings ties with the first, in this ranking or in the potential's alone, so its values could have come first"], "bonding": "shortest distance across 1.95 Å (Li–O, the film's atom first); contacts within 1.17 times their covalent radii and 0.7 Å of both atoms' shortest: Li–O 2.4 per nm² at 1.95 Å, Ta–O 4.7 per nm² at 1.97–2.05 Å, O–Sn 4.7 per nm² at 2.01–2.10 Å, O–Zn 2.4 per nm² at 2.03 Å", "structure": {"cell_A": [[5.568, 0.0, 0.0], [0.584, 7.642, 0.0], [0.0, 0.0, 51.2]], "symbols": "O O O Zn Zn Sn Sn O O O O O O Zn Zn Sn Sn O O O O O O Zn Zn Sn Sn O O O O O O Zn Zn Sn Sn O O O O O O Zn Zn Sn Sn O O O O O O Zn Zn Sn Sn O O O O O O Zn Zn Sn Sn O O O O O O Li Li Ta Ta O O O O O O Li Li Ta Ta O O O O O O Li Li Ta Ta O O O O O O Li Li Ta Ta O O O O O O Li Li Ta Ta O O O O O O Li Li Ta Ta O O O O O O Li Li Ta Ta O O O O O O Li Li Ta Ta O O O", "substrate_atoms": 70, "positions_from_the_learned_potential_A": [[4.34, 4.9, 6.56], [0.67, 2.05, 6.86], [2.63, 7.43, 6.93], [0.09, 0.1, 7.57], [5.42, 3.66, 7.44], [2.41, 1.66, 7.76], [2.92, 5.56, 7.68], [2.57, 3.58, 8.38], [0.97, 5.89, 8.37], [4.17, 0.98, 8.55], [1.39, 0.93, 9.37], [3.76, 5.89, 9.49], [5.27, 3.55, 9.49], [3.11, 3.84, 10.28], [3.41, 7.62, 10.33], [5.67, 5.47, 10.2], [5.32, 1.67, 10.27], [5.53, 7.38, 11.0], [3.46, 2.05, 11.1], [1.68, 4.78, 11.29], [4.46, 4.78, 11.86], [0.67, 2.05, 12.06], [2.76, 7.38, 12.15], [6.15, 7.64, 12.9], [5.86, 3.82, 12.9], [2.55, 1.66, 12.9], [2.84, 5.48, 12.9], [2.47, 3.56, 13.65], [0.96, 5.88, 13.75], [4.16, 0.96, 13.94], [1.38, 0.96, 14.5], [3.74, 5.88, 14.69], [5.25, 3.56, 14.78], [3.08, 3.82, 15.54], [3.37, 7.64, 15.54], [5.63, 5.48, 15.54], [5.33, 1.66, 15.54], [5.55, 7.38, 16.29], [3.45, 2.05, 16.38], [1.67, 4.78, 16.57], [4.46, 4.78, 17.13], [0.67, 2.05, 17.32], [2.76, 7.38, 17.42], [6.15, 7.64, 18.17], [5.86, 3.82, 18.17], [2.55, 1.66, 18.17], [2.84, 5.48, 18.17], [2.47, 3.56, 18.92], [0.96, 5.88, 19.01], [4.16, 0.96, 19.2], [1.38, 0.95, 19.76], [3.73, 5.87, 19.97], [5.25, 3.56, 20.04], [3.07, 3.82, 20.8], [3.36, 7.64, 20.82], [5.62, 5.49, 20.8], [5.33, 1.67, 20.78], [5.52, 7.38, 21.55], [3.44, 2.05, 21.63], [1.68, 4.81, 21.84], [4.49, 4.77, 22.41], [0.67, 2.04, 22.56], [2.74, 7.39, 22.71], [0.02, 0.02, 23.39], [0.36, 3.82, 23.41], [2.56, 1.69, 23.43], [2.88, 5.47, 23.44], [2.45, 3.58, 24.15], [0.98, 5.92, 24.34], [4.2, 1.03, 24.44], [3.95, 1.13, 44.64], [1.26, 5.95, 44.53], [2.55, 3.59, 44.11], [0.32, 3.85, 43.73], [5.76, 7.46, 43.95], [2.63, 5.53, 43.44], [2.7, 1.75, 43.53], [2.93, 7.4, 42.97], [0.69, 2.01, 42.84], [4.57, 5.04, 42.78], [1.71, 4.93, 41.93], [3.57, 2.1, 41.94], [5.63, 7.39, 41.71], [2.87, 0.06, 41.07], [3.2, 3.82, 41.02], [5.43, 1.74, 41.15], [5.56, 5.59, 41.15], [5.36, 3.55, 40.53], [3.82, 5.86, 40.22], [1.36, 1.12, 40.15], [4.11, 1.15, 39.58], [1.05, 5.87, 39.5], [2.55, 3.55, 39.21], [0.35, 3.88, 38.58], [0.06, 0.06, 38.6], [2.85, 5.57, 38.57], [2.56, 1.74, 38.61], [2.84, 7.37, 37.97], [0.74, 2.05, 37.68], [4.4, 4.94, 37.6], [1.62, 4.94, 37.05], [3.53, 2.05, 36.97], [5.63, 7.37, 36.69], [2.84, 0.06, 36.05], [3.13, 3.88, 36.08], [5.35, 1.74, 36.05], [5.64, 5.56, 36.08], [5.33, 3.55, 35.44], [3.82, 5.87, 35.16], [1.33, 1.12, 35.07], [4.11, 1.12, 34.53], [1.04, 5.87, 34.45], [2.55, 3.55, 34.16], [0.35, 3.88, 33.53], [0.06, 0.06, 33.55], [2.85, 5.57, 33.52], [2.56, 1.74, 33.56], [2.84, 7.37, 32.92], [0.74, 2.05, 32.63], [4.4, 4.94, 32.55], [1.62, 4.94, 32.01], [3.53, 2.05, 31.92], [5.63, 7.37, 31.64], [2.84, 0.06, 31.0], [3.13, 3.88, 31.03], [5.35, 1.74, 31.0], [5.64, 5.56, 31.03], [5.33, 3.55, 30.39], [3.82, 5.86, 30.1], [1.32, 1.11, 30.02], [4.11, 1.11, 29.49], [1.05, 5.87, 29.41], [2.56, 3.54, 29.12], [0.36, 3.88, 28.49], [0.08, 0.06, 28.56], [2.85, 5.57, 28.46], [2.57, 1.75, 28.52], [2.85, 7.37, 27.88], [0.76, 2.07, 27.6], [4.42, 4.92, 27.53], [1.62, 4.94, 26.96], [3.53, 2.04, 26.87], [5.66, 7.38, 26.67], [2.82, 0.05, 25.94], [3.06, 3.85, 25.98], [5.36, 1.73, 25.98], [5.59, 5.61, 26.04], [5.33, 3.54, 25.33], [3.88, 5.92, 25.13], [1.33, 1.07, 25.02]], "relaxed_positions_A": [[4.34, 4.9, 6.56], [0.67, 2.05, 6.86], [2.63, 7.43, 6.93], [0.09, 0.1, 7.57], [5.42, 3.66, 7.44], [2.41, 1.66, 7.76], [2.92, 5.56, 7.68], [2.57, 3.58, 8.38], [0.97, 5.89, 8.37], [4.17, 0.98, 8.55], [1.39, 0.93, 9.37], [3.76, 5.89, 9.49], [5.27, 3.55, 9.49], [3.11, 3.84, 10.28], [3.41, 7.62, 10.33], [5.67, 5.47, 10.2], [5.32, 1.67, 10.27], [5.53, 7.38, 11.0], [3.46, 2.05, 11.1], [1.68, 4.78, 11.29], [4.46, 4.78, 11.86], [0.67, 2.05, 12.06], [2.76, 7.38, 12.15], [6.15, 7.64, 12.9], [5.86, 3.82, 12.9], [2.55, 1.66, 12.9], [2.84, 5.48, 12.9], [2.47, 3.56, 13.65], [0.96, 5.88, 13.75], [4.16, 0.96, 13.94], [1.38, 0.96, 14.5], [3.74, 5.88, 14.69], [5.25, 3.56, 14.78], [3.08, 3.82, 15.54], [3.37, 7.64, 15.54], [5.63, 5.48, 15.54], [5.33, 1.66, 15.54], [5.55, 7.38, 16.29], [3.45, 2.05, 16.38], [1.67, 4.78, 16.57], [4.46, 4.78, 17.13], [0.67, 2.05, 17.32], [2.76, 7.38, 17.42], [6.15, 7.64, 18.17], [5.86, 3.82, 18.17], [2.55, 1.66, 18.17], [2.84, 5.48, 18.17], [2.47, 3.56, 18.92], [0.96, 5.88, 19.01], [4.17, 0.96, 19.19], [1.38, 0.96, 19.76], [3.74, 5.88, 19.96], [5.26, 3.56, 20.04], [3.06, 3.82, 20.8], [3.35, 7.64, 20.82], [5.62, 5.49, 20.79], [5.33, 1.67, 20.78], [5.53, 7.38, 21.54], [3.45, 2.05, 21.63], [1.68, 4.82, 21.83], [4.49, 4.78, 22.41], [0.68, 2.05, 22.55], [2.75, 7.39, 22.71], [0.01, 0.02, 23.39], [0.35, 3.81, 23.41], [2.56, 1.69, 23.43], [2.87, 5.47, 23.44], [2.45, 3.58, 24.15], [0.98, 5.92, 24.34], [4.2, 1.04, 24.43], [3.95, 1.13, 44.66], [1.26, 5.95, 44.54], [2.56, 3.59, 44.13], [0.33, 3.86, 43.75], [5.76, 7.46, 43.97], [2.64, 5.53, 43.45], [2.7, 1.75, 43.55], [2.93, 7.4, 42.99], [0.69, 2.02, 42.85], [4.57, 5.04, 42.79], [1.71, 4.93, 41.94], [3.57, 2.11, 41.95], [5.63, 7.39, 41.73], [2.87, 0.07, 41.08], [3.2, 3.82, 41.03], [5.43, 1.74, 41.16], [5.56, 5.59, 41.16], [5.36, 3.55, 40.55], [3.82, 5.86, 40.24], [1.37, 1.12, 40.16], [4.11, 1.15, 39.6], [1.05, 5.87, 39.52], [2.55, 3.55, 39.23], [0.35, 3.88, 38.59], [0.06, 0.06, 38.61], [2.86, 5.57, 38.59], [2.56, 1.74, 38.62], [2.85, 7.37, 37.98], [0.75, 2.05, 37.7], [4.41, 4.94, 37.61], [1.62, 4.94, 37.07], [3.53, 2.05, 36.99], [5.63, 7.37, 36.7], [2.84, 0.06, 36.07], [3.14, 3.88, 36.09], [5.35, 1.75, 36.06], [5.64, 5.57, 36.1], [5.34, 3.55, 35.46], [3.82, 5.87, 35.17], [1.33, 1.12, 35.09], [4.11, 1.12, 34.54], [1.04, 5.87, 34.46], [2.55, 3.55, 34.18], [0.35, 3.88, 33.54], [0.06, 0.06, 33.57], [2.86, 5.57, 33.54], [2.56, 1.74, 33.57], [2.85, 7.37, 32.93], [0.75, 2.05, 32.65], [4.41, 4.94, 32.56], [1.62, 4.94, 32.02], [3.53, 2.05, 31.94], [5.63, 7.37, 31.65], [2.84, 0.06, 31.02], [3.14, 3.88, 31.04], [5.35, 1.75, 31.01], [5.64, 5.57, 31.05], [5.34, 3.55, 30.41], [3.83, 5.87, 30.11], [1.32, 1.12, 30.03], [4.11, 1.12, 29.5], [1.05, 5.87, 29.43], [2.57, 3.54, 29.12], [0.36, 3.88, 28.5], [0.07, 0.06, 28.56], [2.85, 5.57, 28.48], [2.57, 1.75, 28.52], [2.86, 7.37, 27.89], [0.76, 2.07, 27.6], [4.42, 4.92, 27.53], [1.62, 4.95, 26.97], [3.53, 2.04, 26.88], [5.67, 7.39, 26.66], [2.81, 0.05, 25.95], [3.05, 3.85, 25.99], [5.35, 1.73, 25.98], [5.59, 5.61, 26.03], [5.34, 3.54, 25.33], [3.87, 5.92, 25.12], [1.32, 1.08, 25.02]], "largest_force_eV_per_A": 0.012}, "run_times": ["structure search with the learned potential PET-MAD and D3 (150 atoms): 567 s on 16 vCPUs (AMD EPYC).", "r²SCAN+rVV10 potentials and edges of a bulk crystal in our DFT code, 2 runs (10 atoms): 10 to 17 s each on 16 vCPUs (AMD EPYC, Intel Xeon).", "HSE06 band edges of a bulk crystal in our DFT code, 2 runs (10 atoms): 10 to 19 s each on 16 vCPUs (AMD EPYC).", "r²SCAN+rVV10 relaxation of a slab in our DFT code, 5 runs (70 to 150 atoms): 71 to 560 s each on 16 vCPUs (Intel Xeon).", "r²SCAN+rVV10 single point of a slab in our DFT code, 5 runs (70 to 150 atoms): 68 to 264 s each on 16 vCPUs (AMD EPYC, Intel Xeon)."]}